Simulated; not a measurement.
{"material": "P3₁21 Te(10-10) on P6₃mc BeO(11-20)", "family": "junctions of semiconductors and insulators", "design": {"substrate": "BeO", "film": "Te", "fit": 1}, "method": "One abrupt interface between two stoichiometric slabs in vacuum, at 0 K, with the film strained to the substrate. Indices are on the axes of each space group's standard setting. Each crystal was relaxed beforehand in r²SCAN+rVV10 in VASP. The learned potential PET-MAD ranked its faces and endings, and with D3 chose the arrangement, and but for magnetic metals and some other magnets set the film's thinning and inner displacements and each slab's far face, which DFT holds as they are. r²SCAN+rVV10 in our DFT code (PAW, 480 eV, dipole correction) relaxed up to 6 Å on each side of the interface, and the same atoms of each slab alone, for up to three pairs of endings. The values are those of the pair with the highest work of separation less the cost of its two cuts, which is the potential's less what the bare slabs gain in DFT. Band edges are those of the unstrained bulk crystals in HSE06, plus any spin–orbit shift from r²SCAN in VASP, lined up by the atoms' potentials in each slab's middle, and followed to the interface along any field there.", "check_against_measurements": {"summary": "The valence offsets were compared with published measurements on 103 pairs, whatever face was measured, and the conduction offsets on 40, many of them derived from measured gaps. They were 0.91 and 0.93 eV off (root mean square). Half of the valence offsets were within 0.38 eV, but 19 missed by over 1 eV, and the worst by 3.9 eV. Sorted afterwards, those with a face that is said to be made neutral by a partly filled plane, or with a warning of a field, did no better than predicting no change, and those with a gap of over 6 eV were about 1.2 eV off. The work and the dipole are unchecked. About a fifth of the library was added after this comparison: most of its magnets, ordered alloys and semimetals, every crystal of over 24 atoms, and those with Pr, Nd or a noble gas.", "properties": {"valence offset": {"bar": "missed, with a mean error in a change of 0.92 eV, against a bar of 0.35 and 1.76 for predicting no change", "least_change_taken_as_resolved": "0.95 eV"}, "conduction offset": {"bar": "missed, with a mean error in a change of 0.70 eV, against a bar of 0.35 and 1.42 for predicting no change", "least_change_taken_as_resolved": "0.95 eV"}}}, "warnings": ["Nothing tests how far the two crystals would react in time, or whether this interface could be grown. Other faces, endings or oxygen contents can give very different values."], "substrate": {"formula": "BeO", "space_group": "P6_3mc", "lattice_lengths_A": [2.689, 2.689, 4.366], "face": "(11-20)", "cells_in_the_ending": 1, "outer_planes_before_relaxing": "Be₂O₂, Be₂O₂ at 1.3 Å, Be₂O₂ at 2.7 Å", "on_the_relaxed_bare_face": "each element's outermost atom lies at a depth of 0.0 Å for O and 0.2 Å for Be", "hse06_gap_eV": 9.59, "r2scan_rvv10_gap_without_spin_orbit_coupling_eV": 8.51, "spin_orbit_coupling_included": false, "bare_ionisation_energy_eV": 8.56, "bare_electron_affinity_eV": -1.03}, "film": {"formula": "Te", "space_group": "P3_121", "lattice_lengths_A": [4.467, 4.467, 5.95], "face": "(10-10)", "cells_in_the_ending": 1, "outer_planes_before_relaxing": "Te, Te at 1.0 Å, Te at 2.1 Å", "note": "The lattice lengths are the unstrained crystal's, and the bare levels the strained film's.", "hse06_gap_eV": 0.41, "r2scan_rvv10_gap_without_spin_orbit_coupling_eV": 0.34, "spin_orbit_coupling_included": true, "bare_ionisation_energy_eV": 4.69, "bare_electron_affinity_eV": 4.28}, "fit": "3 cells of Te(10-10) on 4 of BeO(11-20), with [1-210] along [1-100], in 81.3 Å² and 246 atoms; the film is strained by +4.3% and −2.2% in the plane and +0.2% along its normal", "values": {"valence_offset_eV": 3.74, "conduction_offset_eV": -5.44, "work_of_separation_J_per_m2": 0.27, "shortest_distance_across_A": 3.13, "interface_dipole_eV": -0.13, "alignment": "straddling (type I), with the lower conduction edge in Te and the higher valence edge in Te"}, "standard_errors": {}, "definitions": {"valence_offset_eV": "The film's valence edge less the substrate's.", "conduction_offset_eV": "The film's conduction edge less the substrate's.", "work_of_separation_J_per_m2": "The energy to part the interface into two relaxed slabs, with the film still strained.", "shortest_distance_across_A": "The shortest distance between an atom of the substrate and one of the film.", "interface_dipole_eV": "How far joining raises the film's levels against the substrate's, from where a common vacuum level puts them."}, "search": ["the learned potential PET-MAD, with D3's dispersion, relaxed 32 placings, and has a work of separation of 0.32 J/m² for this one", "BeO ends, before relaxing and in one cell of its face, in Be₂O₂, Be₂O₂ at 1.3 Å, Be₂O₂ at 2.7 Å", "Te ends, before relaxing and in one cell of its face, in Te, Te at 1.0 Å, Te at 2.1 Å", "Te is chiral, and the search may have laid it in either hand"], "other_endings": [], "bonding": "shortest distance across 3.13 Å (Te–O, the film's atom first); contacts within 1.17 times their covalent radii and 0.7 Å of both atoms' shortest: none", "structure": {"cell_A": [[0.0, 4.657, 0.0], [-17.465, 0.0, 0.0], [0.0, 0.0, 51.84]], "symbols": "Be Be O O Be Be O O Be Be O O Be Be O O Be Be O O Be Be O O Be Be O O Be Be O O Be Be O O Be Be O O Be Be O O Be Be O O Be Be O O Be Be O O Be Be O O Be Be O O Be Be O O Be Be O O Be Be O O Be Be O O Be Be O O Be Be O O Be Be O O Be Be O O Be Be O O Be Be O O Be Be O O Be Be O O Be Be O O Be Be O O Be Be O O Be Be O O Be Be O O Be Be O O Be Be O O Be Be O O Be Be O O Be Be O O Be Be O O Be Be O O Be Be O O Be Be O O Be Be O O Be Be O O Be Be O O Be Be O O Be Be O O Be Be O O Te Te Te Te Te Te Te Te Te Te Te Te Te Te Te Te Te Te Te Te Te Te Te Te Te Te Te Te Te Te Te Te Te Te Te Te Te Te Te Te Te Te Te Te Te Te Te Te Te Te Te Te Te Te", "substrate_atoms": 192, "positions_from_the_learned_potential_A": [[-8.84, 0.61, 6.75], [-11.02, 4.05, 6.75], [-10.34, 0.76, 6.56], [-12.53, 3.9, 6.57], [-8.73, 3.09, 7.83], [-10.91, 1.57, 7.83], [-10.38, 3.11, 7.86], [-12.56, 1.55, 7.86], [-8.74, 0.77, 9.23], [-10.92, 3.89, 9.23], [-10.38, 0.78, 9.22], [-12.57, 3.88, 9.22], [-8.73, 3.1, 10.56], [-10.92, 1.55, 10.56], [-10.38, 3.1, 10.56], [-12.57, 1.55, 10.56], [-8.73, 0.78, 11.9], [-10.92, 3.88, 11.9], [-10.38, 0.78, 11.9], [-12.57, 3.88, 11.9], [-8.73, 3.1, 13.24], [-10.92, 1.55, 13.24], [-10.38, 3.1, 13.24], [-12.57, 1.55, 13.24], [-8.73, 0.78, 14.59], [-10.92, 3.88, 14.59], [-10.38, 0.78, 14.59], [-12.57, 3.88, 14.59], [-8.73, 3.1, 15.93], [-10.92, 1.55, 15.93], [-10.38, 3.1, 15.93], [-12.57, 1.55, 15.93], [-8.73, 0.77, 17.27], [-10.92, 3.88, 17.27], [-10.38, 0.77, 17.27], [-12.56, 3.88, 17.28], [-8.74, 3.09, 18.58], [-10.92, 1.56, 18.59], [-10.38, 3.11, 18.61], [-12.56, 1.55, 18.62], [-8.73, 0.75, 19.99], [-10.91, 3.9, 19.99], [-10.38, 0.78, 19.97], [-12.56, 3.89, 19.98], [-8.83, 2.92, 21.06], [-11.02, 1.73, 21.06], [-10.33, 3.08, 21.26], [-12.52, 1.59, 21.27], [-4.47, 0.61, 6.75], [-6.66, 4.05, 6.75], [-5.98, 0.76, 6.56], [-8.16, 3.9, 6.57], [-4.36, 3.09, 7.83], [-6.55, 1.57, 7.83], [-6.01, 3.11, 7.86], [-8.19, 1.55, 7.86], [-4.37, 0.77, 9.23], [-6.55, 3.89, 9.23], [-6.02, 0.78, 9.22], [-8.2, 3.88, 9.22], [-4.37, 3.1, 10.56], [-6.55, 1.55, 10.56], [-6.02, 3.1, 10.56], [-8.2, 1.55, 10.56], [-4.37, 0.78, 11.9], [-6.55, 3.88, 11.9], [-6.02, 0.78, 11.9], [-8.2, 3.88, 11.9], [-4.37, 3.1, 13.24], [-6.55, 1.55, 13.24], [-6.02, 3.1, 13.24], [-8.2, 1.55, 13.24], [-4.37, 0.78, 14.59], [-6.55, 3.88, 14.59], [-6.02, 0.78, 14.59], [-8.2, 3.88, 14.59], [-4.37, 3.1, 15.93], [-6.55, 1.55, 15.93], [-6.02, 3.1, 15.93], [-8.2, 1.55, 15.93], [-4.37, 0.77, 17.27], [-6.55, 3.88, 17.27], [-6.01, 0.77, 17.27], [-8.2, 3.88, 17.27], [-4.37, 3.09, 18.58], [-6.55, 1.55, 18.58], [-6.01, 3.1, 18.61], [-8.2, 1.54, 18.61], [-4.36, 0.75, 19.99], [-6.55, 3.88, 19.98], [-6.01, 0.76, 19.96], [-8.19, 3.87, 19.96], [-4.48, 2.91, 21.05], [-6.66, 1.7, 21.06], [-5.98, 3.06, 21.24], [-8.16, 1.56, 21.26], [-0.11, 0.61, 6.75], [-2.29, 4.05, 6.75], [-1.61, 0.76, 6.56], [-3.79, 3.9, 6.57], [-17.46, 3.09, 7.83], [-2.18, 1.57, 7.83], [-1.65, 3.11, 7.86], [-3.83, 1.55, 7.86], [-0.0, 0.77, 9.23], [-2.19, 3.89, 9.23], [-1.65, 0.78, 9.22], [-3.83, 3.88, 9.22], [-0.0, 3.1, 10.56], [-2.18, 1.55, 10.56], [-1.65, 3.1, 10.56], [-3.83, 1.55, 10.56], [-0.0, 0.78, 11.9], [-2.18, 3.88, 11.9], [-1.65, 0.78, 11.9], [-3.83, 3.88, 11.9], [-0.0, 3.1, 13.24], [-2.18, 1.55, 13.24], [-1.65, 3.1, 13.24], [-3.83, 1.55, 13.24], [-0.0, 0.78, 14.59], [-2.18, 3.88, 14.59], [-1.65, 0.78, 14.59], [-3.83, 3.88, 14.59], [-0.0, 3.1, 15.93], [-2.18, 1.55, 15.93], [-1.65, 3.1, 15.93], [-3.83, 1.55, 15.93], [-0.0, 0.78, 17.27], [-2.18, 3.88, 17.27], [-1.65, 0.78, 17.27], [-3.83, 3.88, 17.27], [-0.0, 3.11, 18.6], [-2.19, 1.56, 18.59], [-1.65, 3.11, 18.61], [-3.83, 1.54, 18.62], [-0.0, 0.77, 20.0], [-2.18, 3.89, 19.99], [-1.65, 0.78, 19.97], [-3.83, 3.87, 19.97], [-0.12, 2.96, 21.11], [-2.3, 1.72, 21.07], [-1.63, 3.08, 21.26], [-3.8, 1.56, 21.27], [-13.21, 0.61, 6.75], [-15.39, 4.05, 6.75], [-14.71, 0.76, 6.56], [-16.89, 3.9, 6.57], [-13.1, 3.09, 7.83], [-15.28, 1.57, 7.83], [-14.74, 3.11, 7.86], [-16.93, 1.55, 7.86], [-13.1, 0.77, 9.23], [-15.29, 3.89, 9.23], [-14.75, 0.78, 9.22], [-16.93, 3.88, 9.22], [-13.1, 3.1, 10.56], [-15.28, 1.55, 10.56], [-14.75, 3.1, 10.56], [-16.93, 1.55, 10.56], [-13.1, 0.78, 11.9], [-15.28, 3.88, 11.9], [-14.75, 0.78, 11.9], [-16.93, 3.88, 11.9], [-13.1, 3.1, 13.24], [-15.28, 1.55, 13.24], [-14.75, 3.1, 13.24], [-16.93, 1.55, 13.24], [-13.1, 0.78, 14.59], [-15.28, 3.88, 14.59], [-14.75, 0.78, 14.59], [-16.93, 3.88, 14.59], [-13.1, 3.1, 15.93], [-15.28, 1.55, 15.93], [-14.75, 3.1, 15.93], [-16.93, 1.55, 15.93], [-13.1, 0.78, 17.27], [-15.28, 3.88, 17.27], [-14.75, 0.78, 17.28], [-16.93, 3.88, 17.28], [-13.1, 3.11, 18.59], [-15.29, 1.56, 18.59], [-14.75, 3.12, 18.62], [-16.93, 1.55, 18.62], [-13.09, 0.77, 20.0], [-15.28, 3.91, 20.0], [-14.74, 0.79, 19.98], [-16.93, 3.89, 19.98], [-13.21, 2.95, 21.09], [-15.39, 1.75, 21.06], [-14.71, 3.1, 21.27], [-16.89, 1.59, 21.27], [-13.04, 2.4, 45.28], [-15.02, 0.71, 44.36], [-16.93, 2.49, 43.23], [-13.06, 0.17, 41.4], [-14.98, 3.01, 40.39], [-16.93, 0.15, 39.35], [-13.05, 2.48, 37.55], [-14.98, 0.68, 36.51], [-16.93, 2.48, 35.47], [-13.05, 0.15, 33.67], [-14.98, 3.01, 32.63], [-16.93, 0.15, 31.6], [-13.05, 2.48, 29.79], [-14.98, 0.68, 28.76], [-16.9, 2.5, 27.75], [-13.0, 0.04, 25.94], [-14.9, 2.85, 24.89], [-16.8, 4.56, 23.84], [-1.4, 2.4, 45.28], [-3.38, 0.71, 44.36], [-5.29, 2.49, 43.23], [-1.41, 0.17, 41.4], [-3.33, 3.01, 40.39], [-5.28, 0.15, 39.35], [-1.41, 2.48, 37.55], [-3.33, 0.68, 36.51], [-5.28, 2.48, 35.47], [-1.41, 0.15, 33.67], [-3.33, 3.01, 32.63], [-5.28, 0.15, 31.6], [-1.41, 2.48, 29.79], [-3.33, 0.68, 28.76], [-5.27, 2.47, 27.73], [-1.31, 0.14, 25.82], [-3.3, 3.05, 24.79], [-5.24, 0.21, 23.99], [-7.22, 2.4, 45.28], [-9.2, 0.71, 44.36], [-11.11, 2.49, 43.23], [-7.23, 0.17, 41.4], [-9.16, 3.01, 40.39], [-11.1, 0.15, 39.35], [-7.23, 2.48, 37.55], [-9.16, 0.68, 36.51], [-11.1, 2.48, 35.47], [-7.23, 0.15, 33.67], [-9.16, 3.01, 32.63], [-11.1, 0.15, 31.6], [-7.23, 2.48, 29.79], [-9.16, 0.68, 28.76], [-11.08, 2.48, 27.73], [-7.23, 0.08, 25.93], [-9.13, 2.92, 24.79], [-11.18, 4.52, 23.84]], "relaxed_positions_A": [[-8.84, 0.61, 6.75], [-11.02, 4.05, 6.75], [-10.34, 0.76, 6.56], [-12.53, 3.9, 6.57], [-8.73, 3.09, 7.83], [-10.91, 1.57, 7.83], [-10.38, 3.11, 7.86], [-12.56, 1.55, 7.86], [-8.74, 0.77, 9.23], [-10.92, 3.89, 9.23], [-10.38, 0.78, 9.22], [-12.57, 3.88, 9.22], [-8.73, 3.1, 10.56], [-10.92, 1.55, 10.56], [-10.38, 3.1, 10.56], [-12.57, 1.55, 10.56], [-8.73, 0.78, 11.9], [-10.92, 3.88, 11.9], [-10.38, 0.78, 11.9], [-12.57, 3.88, 11.9], [-8.73, 3.1, 13.24], [-10.92, 1.55, 13.24], [-10.38, 3.1, 13.24], [-12.57, 1.55, 13.24], [-8.73, 0.78, 14.59], [-10.92, 3.88, 14.59], [-10.38, 0.78, 14.59], [-12.57, 3.88, 14.59], [-8.73, 3.1, 15.93], [-10.92, 1.55, 15.93], [-10.38, 3.1, 15.93], [-12.57, 1.55, 15.93], [-8.73, 0.77, 17.28], [-10.92, 3.88, 17.28], [-10.38, 0.77, 17.28], [-12.56, 3.88, 17.28], [-8.73, 3.09, 18.61], [-10.92, 1.55, 18.61], [-10.38, 3.11, 18.62], [-12.57, 1.55, 18.62], [-8.73, 0.75, 20.02], [-10.91, 3.89, 20.01], [-10.38, 0.77, 19.98], [-12.56, 3.89, 19.99], [-8.82, 2.92, 21.12], [-11.02, 1.71, 21.12], [-10.33, 3.07, 21.26], [-12.53, 1.59, 21.28], [-4.47, 0.61, 6.75], [-6.66, 4.05, 6.75], [-5.98, 0.76, 6.56], [-8.16, 3.9, 6.57], [-4.36, 3.09, 7.83], [-6.55, 1.57, 7.83], [-6.01, 3.11, 7.86], [-8.19, 1.55, 7.86], [-4.37, 0.77, 9.23], [-6.55, 3.89, 9.23], [-6.02, 0.78, 9.22], [-8.2, 3.88, 9.22], [-4.37, 3.1, 10.56], [-6.55, 1.55, 10.56], [-6.02, 3.1, 10.56], [-8.2, 1.55, 10.56], [-4.37, 0.78, 11.9], [-6.55, 3.88, 11.9], [-6.02, 0.78, 11.9], [-8.2, 3.88, 11.9], [-4.37, 3.1, 13.24], [-6.55, 1.55, 13.24], [-6.02, 3.1, 13.24], [-8.2, 1.55, 13.24], [-4.37, 0.78, 14.59], [-6.55, 3.88, 14.59], [-6.02, 0.78, 14.59], [-8.2, 3.88, 14.59], [-4.37, 3.1, 15.93], [-6.55, 1.55, 15.93], [-6.02, 3.1, 15.93], [-8.2, 1.55, 15.93], [-4.37, 0.77, 17.28], [-6.55, 3.88, 17.28], [-6.01, 0.77, 17.27], [-8.2, 3.88, 17.28], [-4.37, 3.09, 18.6], [-6.55, 1.54, 18.61], [-6.02, 3.1, 18.61], [-8.2, 1.54, 18.62], [-4.36, 0.75, 20.01], [-6.54, 3.87, 20.01], [-6.01, 0.75, 19.98], [-8.19, 3.86, 19.98], [-4.47, 2.93, 21.11], [-6.66, 1.68, 21.11], [-5.98, 3.04, 21.25], [-8.16, 1.55, 21.28], [-0.11, 0.61, 6.75], [-2.29, 4.05, 6.75], [-1.61, 0.76, 6.56], [-3.79, 3.9, 6.57], [-17.46, 3.09, 7.83], [-2.18, 1.57, 7.83], [-1.65, 3.11, 7.86], [-3.83, 1.55, 7.86], [-0.0, 0.77, 9.23], [-2.19, 3.89, 9.23], [-1.65, 0.78, 9.22], [-3.83, 3.88, 9.22], [-0.0, 3.1, 10.56], [-2.18, 1.55, 10.56], [-1.65, 3.1, 10.56], [-3.83, 1.55, 10.56], [-0.0, 0.78, 11.9], [-2.18, 3.88, 11.9], [-1.65, 0.78, 11.9], [-3.83, 3.88, 11.9], [-0.0, 3.1, 13.24], [-2.18, 1.55, 13.24], [-1.65, 3.1, 13.24], [-3.83, 1.55, 13.24], [-0.0, 0.78, 14.59], [-2.18, 3.88, 14.59], [-1.65, 0.78, 14.59], [-3.83, 3.88, 14.59], [-0.0, 3.1, 15.93], [-2.18, 1.55, 15.93], [-1.65, 3.1, 15.93], [-3.83, 1.55, 15.93], [0.0, 0.78, 17.28], [-2.18, 3.88, 17.28], [-1.65, 0.78, 17.28], [-3.83, 3.88, 17.28], [-0.0, 3.11, 18.62], [-2.18, 1.56, 18.61], [-1.65, 3.11, 18.62], [-3.83, 1.54, 18.62], [0.0, 0.78, 20.01], [-2.18, 3.89, 20.02], [-1.65, 0.78, 19.98], [-3.83, 3.87, 19.98], [-0.11, 2.99, 21.16], [-2.29, 1.72, 21.1], [-1.62, 3.08, 21.27], [-3.79, 1.56, 21.28], [-13.21, 0.61, 6.75], [-15.39, 4.05, 6.75], [-14.71, 0.76, 6.56], [-16.89, 3.9, 6.57], [-13.1, 3.09, 7.83], [-15.28, 1.57, 7.83], [-14.74, 3.11, 7.86], [-16.93, 1.55, 7.86], [-13.1, 0.77, 9.23], [-15.29, 3.89, 9.23], [-14.75, 0.78, 9.22], [-16.93, 3.88, 9.22], [-13.1, 3.1, 10.56], [-15.28, 1.55, 10.56], [-14.75, 3.1, 10.56], [-16.93, 1.55, 10.56], [-13.1, 0.78, 11.9], [-15.28, 3.88, 11.9], [-14.75, 0.78, 11.9], [-16.93, 3.88, 11.9], [-13.1, 3.1, 13.24], [-15.28, 1.55, 13.24], [-14.75, 3.1, 13.24], [-16.93, 1.55, 13.24], [-13.1, 0.78, 14.59], [-15.28, 3.88, 14.59], [-14.75, 0.78, 14.59], [-16.93, 3.88, 14.59], [-13.1, 3.1, 15.93], [-15.28, 1.55, 15.93], [-14.75, 3.1, 15.93], [-16.93, 1.55, 15.93], [-13.1, 0.78, 17.28], [-15.28, 3.88, 17.28], [-14.75, 0.78, 17.28], [-16.93, 3.88, 17.28], [-13.1, 3.11, 18.61], [-15.28, 1.56, 18.6], [-14.75, 3.12, 18.62], [-16.93, 1.56, 18.62], [-13.09, 0.77, 20.02], [-15.28, 3.91, 20.02], [-14.75, 0.79, 19.98], [-16.93, 3.9, 19.99], [-13.2, 2.96, 21.13], [-15.39, 1.74, 21.1], [-14.71, 3.1, 21.28], [-16.89, 1.61, 21.26], [-13.07, 2.39, 45.3], [-15.05, 0.69, 44.38], [-16.96, 2.48, 43.26], [-13.09, 0.15, 41.42], [-15.01, 2.99, 40.41], [-16.96, 0.14, 39.37], [-13.08, 2.46, 37.57], [-15.01, 0.66, 36.53], [-16.96, 2.47, 35.5], [-13.08, 0.13, 33.69], [-15.01, 2.99, 32.66], [-16.96, 0.14, 31.62], [-13.08, 2.46, 29.81], [-15.01, 0.66, 28.78], [-16.93, 2.48, 27.77], [-13.03, 0.09, 26.01], [-14.9, 2.87, 24.99], [-16.81, 4.57, 23.89], [-1.43, 2.39, 45.3], [-3.41, 0.69, 44.38], [-5.32, 2.48, 43.26], [-1.44, 0.15, 41.42], [-3.37, 2.99, 40.41], [-5.31, 0.14, 39.37], [-1.44, 2.46, 37.57], [-3.37, 0.66, 36.53], [-5.31, 2.47, 35.5], [-1.44, 0.13, 33.69], [-3.37, 2.99, 32.66], [-5.31, 0.14, 31.62], [-1.44, 2.46, 29.81], [-3.37, 0.66, 28.78], [-5.29, 2.47, 27.76], [-1.35, 0.18, 25.84], [-3.34, 3.1, 24.81], [-5.29, 0.29, 24.01], [-7.25, 2.39, 45.3], [-9.23, 0.69, 44.38], [-11.14, 2.48, 43.26], [-7.26, 0.15, 41.42], [-9.19, 2.99, 40.41], [-11.13, 0.14, 39.37], [-7.26, 2.46, 37.57], [-9.19, 0.66, 36.53], [-11.13, 2.47, 35.5], [-7.26, 0.13, 33.69], [-9.19, 2.99, 32.66], [-11.13, 0.14, 31.62], [-7.26, 2.46, 29.81], [-9.19, 0.66, 28.78], [-11.11, 2.46, 27.75], [-7.26, 0.14, 25.97], [-9.14, 2.98, 24.84], [-11.19, 4.6, 23.91]], "largest_force_eV_per_A": 0.054}, "run_times": ["structure search with the learned potential PET-MAD and D3 (246 atoms): 476 s on 16 vCPUs (Intel Xeon).", "r²SCAN+rVV10 potentials and edges of a bulk crystal in our DFT code, 2 runs (3 to 4 atoms): 3 to 4 s each on 16 vCPUs (AMD EPYC).", "HSE06 band edges of a bulk crystal in our DFT code, 2 runs (3 to 4 atoms): 4 to 7 s each on 16 vCPUs (AMD EPYC).", "r²SCAN+rVV10 relaxation of a slab in our DFT code, 3 runs (54 to 246 atoms): 77 to 1,447 s each on 16 vCPUs (Intel Xeon).", "r²SCAN+rVV10 single point of a slab in our DFT code, 3 runs (54 to 246 atoms): 53 to 431 s each on 16 vCPUs (Intel Xeon)."]}